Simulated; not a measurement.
{"property": "how strain changes a point defect's energies", "host": "silicon", "formula": "Si", "defect": "vanadium on a site of Si", "symbol": "V_Si", "method": "Plane-wave PAW DFT, in a supercell of 256 sites with one k-point away from Γ, Gaussian smearing of 0.01 eV and no symmetry, at 0 K and without vibrations, dispersion or spin–orbit coupling. Each charge starts from its own lowest site, structure and spin, which a search of many sites, rebonded shapes and random moves had found in r²SCAN and HSE06, without strain. Other low shapes or spins were tried again here, and any that came lower was taken. HSE06 relaxed the atoms to 0.005 eV/Å without strain, and to 0.01 at each strain of the series. DD-r²SCAN and r²SCAN each moved the atoms again, without strain. Each method has its own lattice and elastic constants, and its cutoff's middle is 390 eV in HSE06, 450 eV in DD-r²SCAN and 450 eV in r²SCAN. DD-r²SCAN is a dielectric-dependent global hybrid on r²SCAN, whose 8.5% of exact exchange is the inverse of r²SCAN's optical permittivity. G₀W₀ gives only the slope of the host's gap, on r²SCAN's orbitals and lattice and among 6×6×6 k-points, and warned that its gap or screening isn't converged. Each relaxed cell was searched for lower electronic states, with an open shell's net spin held. A strained one starts from the unstrained structure and magnetic order, so another form may come lower under strain. Dipoles come from the stress less the perfect supercell's, averaged over the defect's own symmetry. Charged formation energies have Kumagai and Oba's correction, with r²SCAN's static permittivity and its slope in the strain. Their dipoles take the band edge's own slope, in place of the program's estimated offset.", "known_error": "Against measurements, and as a share of their mean size, HSE06 missed the volumes of 12 dopants in Si, Ge, GaAs and diamond by 20% on average, the pressure shifts of 16 levels in Si, Ge, GaAs and InP by 19%, and the traceless dipoles of 6 defects in Si and diamond by 26%, with every clear sign right. Most of those levels' shifts are largely the band's own. No other host was checked, and so no oxide or nitride.", "definitions": "Strain and stress are positive in tension. The conventional cell's a lies along x and its b in the plane of x and y, and tensors are listed as xx, yy, zz, yz, xz and xy. The elastic dipole is minus the formation energy's slope in the strain, with the atoms' chemical potentials fixed. The relaxation volume is that energy's slope in the pressure, where 1 Å³ is 6.24 meV/GPa. It's the crystal's change of volume at a fixed number of sites. An atom's listed neighbours are only its nearest, and may leave out bonds that are over about a tenth longer. A charged defect's values depend on where its electrons go, and have the Fermi level tied to the valence band's top unless they name the conduction band. Where a strain splits either edge, dipoles and slopes take its mean, while the series takes the highest valence state and the lowest conduction one. Under biaxial strain the crystal is a film on the named plane with a free face, and under uniaxial stress a bar along the named direction with free sides, both by linear elasticity. Slopes are for the printed orientation under each equivalent plane or direction. The series takes at each sign the one that lowers the energy most, as if the defect could turn. Each charge is oriented and turned by itself, so the difference of two charges' printed slopes needn't be a level's.", "notes": ["At the charge 0: Another spin lay close in the search, so the spin is uncertain."], "host_crystal": {"space_group": "Fd-3m", "a_b_c_Å": {"HSE06": [5.439, 5.439, 5.439], "DD-r²SCAN": [5.438, 5.438, 5.438], "r²SCAN": [5.444, 5.444, 5.444]}, "volume_per_atom_Å3": {"HSE06": 20.11, "DD-r²SCAN": 20.1, "r²SCAN": 20.17}, "bulk_modulus_GPa": {"HSE06": 98, "DD-r²SCAN": 99, "r²SCAN": 97}, "elastic_constants_in_HSE06_GPa": {"C11": 169, "C12": 63, "C44": 81}, "band_gap_eV": {"HSE06": 1.14, "DD-r²SCAN": 1.13, "r²SCAN": 0.77}, "gap_under_pressure_meV_per_GPa": {"HSE06": -17.8, "DD-r²SCAN": -17.0, "r²SCAN": -17.7, "G₀W₀": -15.4}, "dipole_to_add_per_unit_charge_for_the_conduction_band_in_HSE06_eV": [-1.7, -1.7, -1.7, 0.0, 0.0, 0.0]}, "states": [{"charge": 0, "net_spin_μB": 1, "structure_in_HSE06": {"point_group_within_0.04_Å": "-42m", "in_words": "One V has 4 Si at 2.45 Å, and lies on a site of Si, which in the perfect crystal has 4 neighbours at a mean 2.35 Å. The largest moments, in μB, are 1.55 on V.", "nearest_atoms_Å": ["V 0.00 0.00 0.00", "Si 1.40 1.40 1.44", "Si 1.40 -1.41 -1.43", "Si -1.41 1.40 -1.43", "Si -1.40 -1.40 1.44"]}, "Bader_charges_and_volumes_in_HSE06": "V +0.93 e and 15.1 Å³", "elastic_dipole_eV": {"HSE06": [2.8, 2.8, 5.4, 0.0, 0.0, 0.0], "DD-r²SCAN": [2.6, 2.6, 5.4, 0.0, 0.0, 0.0], "r²SCAN": [2.3, 2.3, 5.0, 0.0, 0.0, 0.0]}, "relaxation_volume_Å3": {"HSE06": 6.0, "DD-r²SCAN": 5.7, "r²SCAN": 5.3}, "slopes_of_the_formation_energy": {"meV_per_%_of_biaxial_strain": {"(0 0 1)": {"HSE06": -16, "DD-r²SCAN": -13, "r²SCAN": -10}, "(0 1 0), (1 0 0)": {"HSE06": -62, "DD-r²SCAN": -61, "r²SCAN": -56}}, "meV_per_%_of_strain_under_uniaxial_stress": {"[1 1 0], [1 -1 0]": {"HSE06": -7, "DD-r²SCAN": -6, "r²SCAN": -5}, "[1 0 -1], [0 1 1], [1 0 1], [0 1 -1]": {"HSE06": -29, "DD-r²SCAN": -28, "r²SCAN": -26}}}}, {"charge": -1, "net_spin_μB": 2, "structure_in_HSE06": {"point_group_within_0.04_Å": "-43m", "in_words": "One V has 4 Si at 2.44 Å, and lies on a site of Si, which in the perfect crystal has 4 neighbours at a mean 2.35 Å. The largest moments, in μB, are 2.07 on V.", "nearest_atoms_Å": ["V 0.00 0.00 0.00", "Si 1.41 1.41 1.41", "Si 1.41 -1.41 -1.41", "Si -1.41 1.41 -1.41", "Si -1.41 -1.41 1.41"]}, "Bader_charges_and_volumes_in_HSE06": "V +1.00 e and 14.5 Å³", "elastic_dipole_eV": {"HSE06": [4.2, 4.2, 4.2, 0.0, 0.0, 0.0], "DD-r²SCAN": [3.9, 3.9, 3.9, 0.0, 0.0, 0.0], "r²SCAN": [3.4, 3.4, 3.4, 0.0, 0.0, 0.0]}, "relaxation_volume_Å3": {"HSE06": 6.9, "DD-r²SCAN": 6.4, "r²SCAN": 5.7}, "relaxation_volume_with_the_Fermi_level_at_the_conduction_band_Å3": {"HSE06": 9.8, "DD-r²SCAN": 9.1, "r²SCAN": 8.5}, "slopes_of_the_formation_energy": {"meV_per_%_of_biaxial_strain": {"(0 0 1), (0 1 0), (1 0 0)": {"HSE06": -53, "DD-r²SCAN": -50, "r²SCAN": -44}}, "meV_per_%_of_strain_under_uniaxial_stress": {"[1 1 0], [1 -1 0], [1 0 -1], [0 1 1], [1 0 1], [0 1 -1]": {"HSE06": -25, "DD-r²SCAN": -23, "r²SCAN": -20}}}}], "levels": [{"transition": "(0/-1)", "above_the_valence_band_eV": {"HSE06": 0.22, "DD-r²SCAN": 0.22, "r²SCAN": 0.09}, "growth_of_its_distance_from_the_valence_band_meV_per_GPa": {"HSE06": 6, "DD-r²SCAN": 4, "r²SCAN": 2}, "growth_of_its_distance_from_the_conduction_band_meV_per_GPa": {"HSE06": -23, "DD-r²SCAN": -21, "r²SCAN": -20}}], "agreement_of_the_methods": "Each of the defect's volumes and slopes has 3 methods. Of the 10 that aren't close to zero, they agree on every sign, and their range is a median 16% of the largest size. They agree on the order of the charges' volumes.", "series_in_HSE06": {"hydrostatic_pressure": {"volume_change_%": [-1.5, 0.0, 1.5], "pressure_GPa": [1.52, 0.0, -1.42], "band_gap_eV": [1.109, 1.136, 1.162], "charge_0": {"change_in_formation_energy_meV": [55, 0, -56], "mean_distance_from_V_to_its_4_nearest_Si_Å": [2.436, 2.45, 2.463]}, "charge_-1": {"change_in_formation_energy_meV": [63, 0, -64], "mean_distance_from_V_to_its_4_nearest_Si_Å": [2.433, 2.445, 2.457]}, "(0/-1)_above_the_valence_band_eV": [0.23, 0.222, 0.213]}, "biaxial_strain_on_(0 0 1)_unless_another_is_named": {"strain_%": [-2.0, -1.0, 0.0, 1.0, 2.0], "stress_GPa": [-3.92, -1.9, 0.0, 1.8, 3.49], "volume_change_per_unit_strain": 1.26, "band_gap_eV": [0.89, 1.015, 1.136, 0.965, 0.799], "rise_of_the_valence_top_beyond_its_mean_slope_meV": [97, 46, 0, 86, 169], "what_spin–orbit_coupling_would_add_to_that_rise_meV": [0, 0, 0, -14, -16], "charge_0": {"plane": ["(0 0 1)", "(0 0 1)", null, "(0 1 0)", "(0 1 0)"], "change_in_formation_energy_meV": [-19, 4, 0, -70, -151], "mean_distance_from_V_to_its_4_nearest_Si_Å": [2.426, 2.438, 2.45, 2.461, 2.471]}, "charge_-1": {"change_in_formation_energy_meV": [-21, 0, 0, -145, -299], "mean_distance_from_V_to_its_4_nearest_Si_Å": [2.425, 2.435, 2.445, 2.455, 2.466]}, "(0/-1)_above_the_valence_band_eV": [0.22, 0.218, 0.222, 0.146, 0.074]}, "uniaxial_stress_along_[1 1 0]_unless_another_is_named": {"strain_%": [-1.0, 0.0, 1.0], "stress_GPa": [-1.76, 0.0, 1.7], "volume_change_per_unit_strain": 0.59, "band_gap_eV": [1.027, 1.136, 1.048], "rise_of_the_valence_top_beyond_its_mean_slope_meV": [74, 0, 40], "what_spin–orbit_coupling_would_add_to_that_rise_meV": [-13, 0, -5], "charge_0": {"direction": ["[1 1 0]", null, "[1 0 -1]"], "change_in_formation_energy_meV": [-2, 0, -34], "mean_distance_from_V_to_its_4_nearest_Si_Å": [2.444, 2.45, 2.455]}, "charge_-1": {"change_in_formation_energy_meV": [-53, 0, -68], "mean_distance_from_V_to_its_4_nearest_Si_Å": [2.44, 2.445, 2.45]}, "(0/-1)_above_the_valence_band_eV": [0.171, 0.222, 0.187]}}, "run_times": ["r²SCAN relaxation and search for lower states of the perfect supercell, in the DFT code (256 atoms): 158 s on 16 vCPUs (AMD EPYC).", "r²SCAN relaxation, in the DFT code, 2 runs (256 atoms): 236 to 359 s each on 8 vCPUs (AMD EPYC, Intel Xeon).", "HSE06 relaxation and search for lower states of the perfect supercell, in the DFT code (256 atoms): 30 s on one H200.", "HSE06 relaxation, in the DFT code, 2 runs (256 atoms): 20 to 30 s each on one H200.", "HSE06 relaxation and search for lower states, in the DFT code, 2 runs (256 atoms): 40 to 92 s each on one H200.", "HSE06 relaxations and searches for lower states under strain of the perfect supercell, in the DFT code, 3 runs (256 atoms): 59 to 105 s each on one H100.", "HSE06 relaxations and searches for lower states under strain of the perfect supercell, in the DFT code, 2 runs (256 atoms): 56 to 61 s each on one H200.", "HSE06 relaxations and searches for lower states under strain, in the DFT code, 2 runs (256 atoms): 269 to 632 s each on one H200.", "DD-r²SCAN relaxation and search for lower states of the perfect supercell, in the DFT code (256 atoms): 47 s on one H200.", "DD-r²SCAN relaxation and search for lower states, in the DFT code, 2 runs (256 atoms): 54 to 106 s each on one H200.", "r²SCAN relaxation and search for lower states, in the DFT code, 2 runs (256 atoms): 210 to 404 s each on 16 vCPUs (AMD EPYC)."]}